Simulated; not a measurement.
{"series": "Reactions with O in the gas: abstraction, at a precursor's H", "what_changes": "the precursor, which may be a fragment of one or the product of its earlier exchanges, and may never have been made", "about": "These values are gathered from the members' own records, and the series may have further members that aren't given here. A pair of members is compared in the methods that have both. The methods disagree on it if two put it in opposite orders, each by more than any stated margin, and it's otherwise too close to tell if one is within that margin. Signs are counted likewise. A percentage is null where the mean size is within the margin. Agreement between methods doesn't show that they're right.", "quantities": [{"quantity": "the reaction's enthalpy at 298 K, in kJ/mol", "methods_and_checks": ["Single points in def2-TZVPD in PySCF, on ωB97X-D3(BJ) structures (or in a few cases ωB97X-V's) that the learned potential OrbMol-v2 proposed, with harmonic thermal terms. Each is one reaction of free molecules in the gas, which was listed by rule, and the pair may react faster in another way. Against measurements on small molecules, ωB97M-V missed three of our five marks. Its reaction enthalpies are off by 7 kJ/mol on average (8%) in 27 cases with no transition metal, which passed, and by 20 (24%) in 14 with one, which missed. Its 16 rates of abstraction are off threefold on average, which passed. Its 12 other rates are off twentyfold, and their changes between like cases by 106%, which missed. The worst are its only two of transition metals: Ti(NMe2)4 with NH3 is ten million times too slow, for no known reason, and Fe(CO)4 with H2, which changes spin, 20,000 times too fast. Its 20 activation energies are off by 7 kJ/mol (42%), which missed. In that order CCSD(T), which lacks that Ti case, is off by 6%, 16%, elevenfold, eightfold and 21%. Four more cases have no calculated rate. Nearly all the rates are of silanes and germanes, and none is of Mo, W, Ru, Rh or Ir, nor of an exchange between centres, a silylation, an addition to an oxo or a transfer of O."], "members": [{"member": "AlH(CH3)2 + O → Al(CH3)2 + OH (O as a triplet)", "note": "Its own record has doubts.", "ωB97M-V": -66.3, "PW6B95-D3(BJ)": -75.9, "PBE0-D3(BJ)": -86.5, "r²SCAN-D4": -93.9}, {"member": "CoH(PF3)4 + O → Co(PF3)4 + OH (O as a triplet)", "ωB97M-V": -149.0, "PW6B95-D3(BJ)": -154.3, "PBE0-D3(BJ)": -150.1, "r²SCAN-D4": -137.1}, {"member": "GeH4 + O → GeH3 + OH (O as a triplet)", "ωB97M-V": -75.1, "PW6B95-D3(BJ)": -71.1, "PBE0-D3(BJ)": -78.1, "r²SCAN-D4": -88.3}, {"member": "IrH(CO)4 + O → Ir(CO)4 + OH (O as a triplet)", "note": "Its own record has doubts.", "ωB97M-V": -117.1, "PW6B95-D3(BJ)": -132.4, "PBE0-D3(BJ)": -131.5, "r²SCAN-D4": -141.9}, {"member": "IrH(PF3)4 + O → Ir(PF3)4 + OH (O as a triplet)", "note": "Its own record has doubts.", "ωB97M-V": -78.1, "PW6B95-D3(BJ)": -90.4, "PBE0-D3(BJ)": -87.8, "r²SCAN-D4": -101.0}, {"member": "MoH2(EtCp)2 + O → MoH(EtCp)2 + OH (EtCp is ethylcyclopentadienyl, C7H9) (O as a triplet)", "note": "Its own record has doubts.", "ωB97M-V": -154.0, "PW6B95-D3(BJ)": -148.1, "PBE0-D3(BJ)": -152.1, "r²SCAN-D4": -155.4}, {"member": "MoH2Cp2 + O → MoHCp2 + OH (Cp is cyclopentadienyl, C5H5) (O as a triplet)", "note": "Its own record has doubts.", "ωB97M-V": -153.1, "PW6B95-D3(BJ)": -147.2, "PBE0-D3(BJ)": -151.4, "r²SCAN-D4": -154.4}, {"member": "MoHCp(CO)3 + O → MoCp(CO)3 + OH (Cp is cyclopentadienyl, C5H5) (O as a triplet)", "note": "Its own record has doubts.", "ωB97M-V": -145.7, "PW6B95-D3(BJ)": -144.7, "PBE0-D3(BJ)": -144.6, "r²SCAN-D4": -153.9}, {"member": "NbH3Cp2 + O → NbH2Cp2 + OH (Cp is cyclopentadienyl, C5H5) (O as a triplet)", "note": "Its own record has doubts.", "ωB97M-V": -180.9, "PW6B95-D3(BJ)": -172.6, "PBE0-D3(BJ)": -176.0, "r²SCAN-D4": -181.7}, {"member": "RhH(CO)4 + O → Rh(CO)4 + OH (O as a triplet)", "note": "Its own record has doubts.", "ωB97M-V": -141.7, "PW6B95-D3(BJ)": -153.2, "PBE0-D3(BJ)": -152.0, "r²SCAN-D4": -156.3}, {"member": "RhH(PF3)4 + O → Rh(PF3)4 + OH (O as a triplet)", "ωB97M-V": -111.2, "PW6B95-D3(BJ)": -116.9, "PBE0-D3(BJ)": -114.0, "r²SCAN-D4": -120.6}, {"member": "RuH2(PF3)4 + O → RuH(PF3)4 + OH (O as a triplet)", "ωB97M-V": -104.5, "PW6B95-D3(BJ)": -114.8, "PBE0-D3(BJ)": -116.3, "r²SCAN-D4": -121.9}, {"member": "SiH(CH3)3 + O → Si(CH3)3 + OH (O as a triplet)", "note": "Its own record has doubts.", "ωB97M-V": -30.0, "PW6B95-D3(BJ)": -37.1, "PBE0-D3(BJ)": -47.9, "r²SCAN-D4": -57.8}, {"member": "SiH(N(CH3)2)3 + O → Si(N(CH3)2)3 + OH (O as a triplet)", "ωB97M-V": -28.8, "PW6B95-D3(BJ)": -39.2, "PBE0-D3(BJ)": -48.1, "r²SCAN-D4": -62.1}, {"member": "SiH2Cl2 + O → SiHCl2 + OH (O as a triplet)", "ωB97M-V": -43.9, "PW6B95-D3(BJ)": -50.7, "PBE0-D3(BJ)": -59.2, "r²SCAN-D4": -70.7}, {"member": "SiH2I2 + O → SiHI2 + OH (O as a triplet)", "ωB97M-V": -63.0, "PW6B95-D3(BJ)": -71.9, "PBE0-D3(BJ)": -78.5, "r²SCAN-D4": -90.4}, {"member": "SiH3N(CH3)2 + O → SiH2N(CH3)2 + OH (O as a triplet)", "ωB97M-V": -55.0, "PW6B95-D3(BJ)": -61.8, "PBE0-D3(BJ)": -70.6, "r²SCAN-D4": -82.2}, {"member": "SiH4 + O → SiH3 + OH (O as a triplet)", "note": "Its own record has doubts.", "ωB97M-V": -42.7, "PW6B95-D3(BJ)": -45.2, "PBE0-D3(BJ)": -56.6, "r²SCAN-D4": -67.8}, {"member": "SiHCl3 + O → SiCl3 + OH (O as a triplet)", "ωB97M-V": -41.5, "PW6B95-D3(BJ)": -50.0, "PBE0-D3(BJ)": -57.8, "r²SCAN-D4": -70.0}, {"member": "TaH3Cp2 + O → TaH2Cp2 + OH (Cp is cyclopentadienyl, C5H5) (O as a triplet)", "note": "Its own record has doubts.", "ωB97M-V": -170.7, "PW6B95-D3(BJ)": -162.9, "PBE0-D3(BJ)": -167.4, "r²SCAN-D4": -174.8}, {"member": "WH2Cp2 + O → WHCp2 + OH (Cp is cyclopentadienyl, C5H5) (O as a triplet)", "note": "Its own record has doubts.", "ωB97M-V": -127.0, "PW6B95-D3(BJ)": -120.7, "PBE0-D3(BJ)": -126.6, "r²SCAN-D4": -133.9}], "agreement": {"margin": 4.0, "all methods": {"on_each_member's_sign": {"agree": 21, "disagree": 0}, "on_each_pair's_order": {"agree": 186, "disagree": 9, "too_close_to_tell": 15}}, "PW6B95-D3(BJ) against ωB97M-V": {"on_each_member's_sign": {"agree": 21, "disagree": 0}, "on_each_pair's_order": {"agree": 189, "disagree": 6, "too_close_to_tell": 15}, "mean_difference": -3.9, "mean_absolute_difference_as_percent_of_the_mean_size": 7.7, "mean_absolute_difference_in_changes_between_members_as_percent_of_their_mean_size": 14.6}, "PBE0-D3(BJ) against ωB97M-V": {"on_each_member's_sign": {"agree": 21, "disagree": 0}, "on_each_pair's_order": {"agree": 191, "disagree": 2, "too_close_to_tell": 17}, "mean_difference": -8.28, "mean_absolute_difference_as_percent_of_the_mean_size": 9.6, "mean_absolute_difference_in_changes_between_members_as_percent_of_their_mean_size": 16.8}, "r²SCAN-D4 against ωB97M-V": {"on_each_member's_sign": {"agree": 21, "disagree": 0}, "on_each_pair's_order": {"agree": 190, "disagree": 4, "too_close_to_tell": 16}, "mean_difference": -16.0, "mean_absolute_difference_as_percent_of_the_mean_size": 17.3, "mean_absolute_difference_in_changes_between_members_as_percent_of_their_mean_size": 24.2}}}, {"quantity": "the enthalpy of the fastest path's highest saddle over the free reactants at 298 K, in kJ/mol", "methods_and_checks": ["Single points in def2-TZVPD in PySCF, on ωB97X-D3(BJ) structures (or in a few cases ωB97X-V's) that the learned potential OrbMol-v2 proposed, with harmonic thermal terms. Each is one reaction of free molecules in the gas, which was listed by rule, and the pair may react faster in another way. Against measurements on small molecules, ωB97M-V missed three of our five marks. Its reaction enthalpies are off by 7 kJ/mol on average (8%) in 27 cases with no transition metal, which passed, and by 20 (24%) in 14 with one, which missed. Its 16 rates of abstraction are off threefold on average, which passed. Its 12 other rates are off twentyfold, and their changes between like cases by 106%, which missed. The worst are its only two of transition metals: Ti(NMe2)4 with NH3 is ten million times too slow, for no known reason, and Fe(CO)4 with H2, which changes spin, 20,000 times too fast. Its 20 activation energies are off by 7 kJ/mol (42%), which missed. In that order CCSD(T), which lacks that Ti case, is off by 6%, 16%, elevenfold, eightfold and 21%. Four more cases have no calculated rate. Nearly all the rates are of silanes and germanes, and none is of Mo, W, Ru, Rh or Ir, nor of an exchange between centres, a silylation, an addition to an oxo or a transfer of O."], "members": [{"member": "GeH4 + O → GeH3 + OH (O as a triplet)", "ωB97M-V": -2.4, "PW6B95-D3(BJ)": -10.4, "PBE0-D3(BJ)": -13.2, "r²SCAN-D4": -22.7}, {"member": "IrH(CO)4 + O → Ir(CO)4 + OH (O as a triplet)", "note": "Its own record has doubts.", "ωB97M-V": -5.0, "PW6B95-D3(BJ)": -9.8, "PBE0-D3(BJ)": -11.4, "r²SCAN-D4": -19.7}, {"member": "MoH2Cp2 + O → MoHCp2 + OH (Cp is cyclopentadienyl, C5H5) (O as a triplet)", "note": "Its own record has doubts.", "ωB97M-V": -116.5, "PW6B95-D3(BJ)": -124.5, "PBE0-D3(BJ)": -125.5, "r²SCAN-D4": -167.2}, {"member": "RhH(CO)4 + O → Rh(CO)4 + OH (O as a triplet)", "note": "Its own record has doubts.", "ωB97M-V": -6.5, "PW6B95-D3(BJ)": -9.0, "PBE0-D3(BJ)": -9.3, "r²SCAN-D4": -14.0}, {"member": "SiH(CH3)3 + O → Si(CH3)3 + OH (O as a triplet)", "note": "Its own record has doubts.", "ωB97M-V": -7.7, "PW6B95-D3(BJ)": -17.5, "PBE0-D3(BJ)": -23.4, "r²SCAN-D4": -37.7}, {"member": "SiH2Cl2 + O → SiHCl2 + OH (O as a triplet)", "ωB97M-V": 3.3, "PW6B95-D3(BJ)": -7.7, "PBE0-D3(BJ)": -13.9, "r²SCAN-D4": -28.6}, {"member": "SiH4 + O → SiH3 + OH (O as a triplet)", "note": "Its own record has doubts.", "ωB97M-V": 1.7, "PW6B95-D3(BJ)": -7.9, "PBE0-D3(BJ)": -13.8, "r²SCAN-D4": -26.4}, {"member": "SiHCl3 + O → SiCl3 + OH (O as a triplet)", "ωB97M-V": 5.6, "PW6B95-D3(BJ)": -5.7, "PBE0-D3(BJ)": -12.2, "r²SCAN-D4": -27.3}, {"member": "WH2Cp2 + O → WHCp2 + OH (Cp is cyclopentadienyl, C5H5) (O as a triplet)", "note": "Its own record has doubts.", "ωB97M-V": -161.1, "PW6B95-D3(BJ)": -165.3, "PBE0-D3(BJ)": -168.1, "r²SCAN-D4": -210.6}], "agreement": {"margin": 4.0, "all methods": {"on_each_member's_sign": {"agree": 5, "disagree": 1, "too_close_to_tell": 3}, "on_each_pair's_order": {"agree": 19, "disagree": 9, "too_close_to_tell": 8}}, "PW6B95-D3(BJ) against ωB97M-V": {"on_each_member's_sign": {"agree": 5, "disagree": 1, "too_close_to_tell": 3}, "on_each_pair's_order": {"agree": 21, "disagree": 0, "too_close_to_tell": 15}, "mean_difference": -7.69, "mean_absolute_difference_as_percent_of_the_mean_size": 22.3, "mean_absolute_difference_in_changes_between_members_as_percent_of_their_mean_size": 6.4}, "PBE0-D3(BJ) against ωB97M-V": {"on_each_member's_sign": {"agree": 5, "disagree": 1, "too_close_to_tell": 3}, "on_each_pair's_order": {"agree": 19, "disagree": 2, "too_close_to_tell": 15}, "mean_difference": -11.4, "mean_absolute_difference_as_percent_of_the_mean_size": 33.0, "mean_absolute_difference_in_changes_between_members_as_percent_of_their_mean_size": 11.1}, "r²SCAN-D4 against ωB97M-V": {"on_each_member's_sign": {"agree": 5, "disagree": 1, "too_close_to_tell": 3}, "on_each_pair's_order": {"agree": 19, "disagree": 9, "too_close_to_tell": 8}, "mean_difference": -29.5, "mean_absolute_difference_as_percent_of_the_mean_size": 85.7, "mean_absolute_difference_in_changes_between_members_as_percent_of_their_mean_size": 29.2}}}]}